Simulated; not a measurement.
{"series": "Wet etching by F⁻, with 3 further water molecules: Si–H, with OH or SiH₃ on the centre", "what_changes": "the number of SiH₃ groups on the centre", "about": "These values are gathered from the members' own records, and the series may have further members that aren't given here. A pair of members is compared in the methods that have both. The methods disagree on it if two put it in opposite orders, each by more than any stated margin, and it's otherwise too close to tell if one is within that margin. Signs are counted likewise. A percentage is null where the mean size is within the margin. Agreement between methods doesn't show that they're right.", "quantities": [{"quantity": "the free-energy barrier at 25 °C, in kJ/mol, as the largest rise from the separate reactants, their complex or an intermediate", "methods_and_checks": ["Each cluster is a free molecule, whose name gives the bond that breaks after a dash, or as atoms 1 and 2 of its SMILES, and one step's rate isn't a film's etch rate. The functionals' values are def2-TZVPD single points by PySCF 2.15.1, in SMD water unless another continuum is named, on B3LYP-D4's structures, which a learned potential proposed, and with B3LYP-D4's vibrations. Any CCSD(T) is Psi4 1.11's DLPNO, with MP2's correction to the basis limit and ωB97M-V's solvation. The separate reactants are the cluster alone, and the etchant with its waters, each at 1 mol/L but for water, which is pure. Every method's barrier is along the path whose top is the lowest found by ωB97M-V, though it may start from a minimum beside that path, and every method's highest free energy is on that same path, which needn't be the lowest by the other methods. These calculations missed their check against measurements. ωB97M-V's barriers are 13 kJ/mol (17%) off on average for molecules in water, and order 49 of 53 clearly different pairs rightly, but its differences are about as far off as the measured ones are large. Against films' etch rates it's 27 kJ/mol (30%) off for Si, Ge and their compounds, and 44 (54%) too low for metals' oxides. It orders only 24 of 35 clear pairs of films rightly, and wrongly makes nitride faster than silica in dilute HF, and Ge slower than Si in H₂O₂."], "members": [{"member": "Si(OH)₃–H", "note": "Associative.", "ωB97M-V": 73.9, "PBE0-D3(BJ)": 66.4, "r²SCAN-D4": 55.9, "LC-ωPBE-D3(BJ)": 83.2, "CCSD(T)": 80.9, "ωB97M-V in C-PCM": 67.7}, {"member": "Si(SiH₃)(OH)₂–H", "note": "Associative.", "ωB97M-V": 68.2, "PBE0-D3(BJ)": 65.5, "LC-ωPBE-D3(BJ)": 80.4, "CCSD(T)": 79.0, "ωB97M-V in C-PCM": 57.5}, {"member": "Si(SiH₃)₂(OH)–H", "note": "Associative.", "ωB97M-V": 83.9, "PBE0-D3(BJ)": 77.3, "r²SCAN-D4": 63.1, "LC-ωPBE-D3(BJ)": 91.6, "CCSD(T)": 94.1, "ωB97M-V in C-PCM": 74.8}, {"member": "Si(SiH₃)₃–H", "note": "Direct.", "ωB97M-V": 129.8, "PBE0-D3(BJ)": 132.6, "r²SCAN-D4": 122.6, "LC-ωPBE-D3(BJ)": 137.1, "CCSD(T)": 140.4, "ωB97M-V in C-PCM": 141.3}]}, {"quantity": "the path's highest free energy above the separate reactants at 25 °C, in kJ/mol", "methods_and_checks": ["Each cluster is a free molecule, whose name gives the bond that breaks after a dash, or as atoms 1 and 2 of its SMILES, and one step's rate isn't a film's etch rate. The functionals' values are def2-TZVPD single points by PySCF 2.15.1, in SMD water unless another continuum is named, on B3LYP-D4's structures, which a learned potential proposed, and with B3LYP-D4's vibrations. Any CCSD(T) is Psi4 1.11's DLPNO, with MP2's correction to the basis limit and ωB97M-V's solvation. The separate reactants are the cluster alone, and the etchant with its waters, each at 1 mol/L but for water, which is pure. Every method's barrier is along the path whose top is the lowest found by ωB97M-V, though it may start from a minimum beside that path, and every method's highest free energy is on that same path, which needn't be the lowest by the other methods. These calculations missed their check against measurements. ωB97M-V's barriers are 13 kJ/mol (17%) off on average for molecules in water, and order 49 of 53 clearly different pairs rightly, but its differences are about as far off as the measured ones are large. Against films' etch rates it's 27 kJ/mol (30%) off for Si, Ge and their compounds, and 44 (54%) too low for metals' oxides. It orders only 24 of 35 clear pairs of films rightly, and wrongly makes nitride faster than silica in dilute HF, and Ge slower than Si in H₂O₂."], "members": [{"member": "Si(OH)₃–H", "ωB97M-V": 73.9, "PBE0-D3(BJ)": 66.4, "r²SCAN-D4": 55.9, "LC-ωPBE-D3(BJ)": 83.2, "CCSD(T)": 80.9, "ωB97M-V in C-PCM": 67.7}, {"member": "Si(SiH₃)(OH)₂–H", "ωB97M-V": 68.2, "PBE0-D3(BJ)": 65.5, "LC-ωPBE-D3(BJ)": 80.4, "CCSD(T)": 79.0, "ωB97M-V in C-PCM": 57.5}, {"member": "Si(SiH₃)₂(OH)–H", "ωB97M-V": 83.9, "PBE0-D3(BJ)": 77.3, "r²SCAN-D4": 63.1, "LC-ωPBE-D3(BJ)": 91.6, "CCSD(T)": 94.1, "ωB97M-V in C-PCM": 74.8}, {"member": "Si(SiH₃)₃–H", "ωB97M-V": 129.8, "PBE0-D3(BJ)": 132.6, "r²SCAN-D4": 122.6, "LC-ωPBE-D3(BJ)": 137.1, "CCSD(T)": 140.4, "ωB97M-V in C-PCM": 141.3}]}]}